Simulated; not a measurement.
{"formula": "Ra2CdRuO6", "space_group": "Fm-3m", "property": "Bader charges", "method": {"name": "r²SCAN, with Bader's analysis of the density", "program": "our DFT code", "known_error": "In our tests on over 100 crystals, our DFT code's and VASP's mean charges of an element differed by 0.01 e in the median, and by about 0.3 e at most, in perchlorates, where our DFT code's match a calculation with all the electrons."}, "notes": ["A Bader charge is not an oxidation state: in a salt it's usually smaller, and in an alloy it also counts how the atoms share the space.", "Our own script averages the atoms' charges, and gives any maximum of the density on a bond between two like atoms of a non-metal or metalloid to those atoms.", "Electrons between the atoms, as in an electride, count as an atom's unless the density has a maximum there.", "The values leave out spin–orbit coupling.", "The remaining notes are on the crystal's structure and ground state.", "Nearly all the compounds of Ra from which the hull is built are copies of like elements' compounds, so a missing competing phase is likelier than usual.", "Without a U, r²SCAN can turn an insulating oxide or halide with moments into a metal.", "The magnetic orders were compared without spin–orbit coupling, which is strong on Ru, and can change which is lowest.", "r²SCAN can give a metal moments that are too large, or that the real one lacks, and can choose the wrong order."], "caution": "The crystal's structure or ground state is in some doubt; see the notes after the results.", "values": {"mean_charges_e": {"Ra": 1.65, "Cd": 1.36, "Ru": 2.22, "O": -1.15}, "mean_basin_volumes_Å3": {"Ra": 24.8, "Cd": 13.2, "Ru": 9.2, "O": 12.7}}, "structure": {"cell": {"a": 8.399}, "sites": [["Ra", "8c", 0.25, 0.25, 0.25], ["Cd", "4a", 0, 0, 0], ["Ru", "4b", 0.5, 0.5, 0.5], ["O", "24e", 0.2708, 0, 0]], "relaxed_in": "r²SCAN", "starting_structure": "a guess, made by putting other elements into another crystal's structure, with its cell estimated from like compounds, by learned potentials and a fit to DFT's volumes"}, "ground_state": {"method": "r²SCAN", "program": "our DFT code", "energy_above_hull_meV_per_atom": 0, "magnetic_order": "antiferromagnetic", "kind_of_order_is_decided_in_this_method": false}, "notes_on_the_results": {"notes": ["The remaining notes are on the crystal's structure and ground state.", "The crystal's relaxation began in space group C2/m with 10 atoms in the primitive cell, and ended within 0.03 Å of the higher symmetry of space group Fm-3m.", "The magnetic order is undecided, since the lowest states are too close to rank with confidence."]}, "run_times": {"this_property": ["Our DFT code, r²SCAN single point with Bader charges (20 atoms, 288 k-points, spin-polarised): 53 s on 16 vCPUs (Intel Xeon)."]}}